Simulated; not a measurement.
{"material": "Pnma Ni₃B(001) on P2₁/c Ba₃P₁₄(010)", "family": "metals on semiconductors and insulators", "design": {"substrate": "Ba3P14", "film": "Ni3B", "fit": 1}, "method": "One abrupt interface between two stoichiometric slabs in vacuum, at 0 K, with the film strained to the substrate. Indices are on the axes of each space group's standard setting. Each crystal was relaxed beforehand in r²SCAN+rVV10 in VASP. The learned potential PET-MAD ranked its faces and endings, and with D3 chose the arrangement, and but for magnetic metals and some other magnets set the film's thinning and inner displacements and each slab's far face, which DFT holds as they are. r²SCAN+rVV10 in our DFT code (PAW, 480 eV, dipole correction) relaxed up to 6 Å on each side of the interface, and the same atoms of each slab alone, for up to three pairs of endings. The values are those of the pair with the highest work of separation less the cost of its two cuts, which is the potential's less what the bare slabs gain in DFT. Band edges are those of the unstrained bulk crystals in HSE06, plus any spin–orbit shift from r²SCAN in VASP, lined up by the atoms' potentials in each slab's middle, and followed to the interface along any field there.", "check_against_measurements": {"summary": "The barriers were compared with published measurements on 249 pairs, whatever face was measured and with a pair's two barriers related by its measured gap, and were 0.45 eV off for electrons and 0.53 for holes (root mean square), with the largest misses on wide gaps. Their differences between two substrates under one metal beat predicting none, though for electrons only narrowly without the gaps of over 5 eV, but those between two metals on one substrate didn't: they were 0.44 eV off against 0.38, though 70% of those measured at 0.2 eV or more had the right sign. The works were compared with those of 62 pairs, mostly from liquid drops on ceramics or glass and then raised by 28% (the median by which the solid metals' calculated surface energies exceed their liquids' measured surface tensions), and were 0.76 J/m² too high on average, most of all on nitrides, SiC and diamond, and their differences were worse than predicting none (1.04 against 0.54 J/m²). The dipole is unchecked. Where two metals' barriers were calculated to differ by 0.65 eV or more, the measured difference was typically a third of that, so a ranking of metals is the calculation's, and may not hold in real contacts. The 25 electron barriers that were calculated at 0.6 eV or less, with 1.5 eV or more for holes, were 0.5 eV too low on average. About a fifth of the library was added after this comparison: most of its magnets, ordered alloys and semimetals, every crystal of over 24 atoms, and those with Pr, Nd or a noble gas. Eleven electron barriers with those metals, seven of them Cr's, were then 0.77 eV off, or 0.43 without Cr on BN, which was 2.2 eV too low. Three more were stopped unfinished.", "properties": {"electron barrier": {"bar": "missed, with an error in a change of substrate of 0.63 eV, against a bar of 0.40 and 1.31 for predicting no change", "least_change_taken_as_resolved": "0.65 eV"}, "hole barrier": {"bar": "missed, with an error in a change of substrate of 0.80 eV, against a bar of 0.40 and 1.71 for predicting no change", "least_change_taken_as_resolved": "0.8 eV"}}, "failed": {"a barrier's change between two metals on one substrate": "an error of 0.44 eV, against a bar of 0.40 and 0.38 for predicting no change", "work of separation": "an error in a change of 1.04 J/m², against a bar of 0.45 and 0.54 for predicting no change"}}, "known_limit": "Against measurements of liquid metals on crystals with a gap, this method's works of separation did worse than predicting no change. They are those of ideal, clean faces, and can be many times the measured ones, above all on diamond, SiC and nitrides.", "warnings": ["Only those faces of Ba₃P₁₄ that have small cells were tried, so it may have one of lower energy.", "Nothing tests how far the two crystals would react in time, or whether this interface could be grown. Other faces, endings or oxygen contents can give very different values."], "caution": "Some of these results are doubtful; see the notes after them.", "substrate": {"formula": "Ba3P14", "space_group": "P2_1/c", "lattice_lengths_A": [6.536, 12.994, 11.892], "face": "(010)", "cells_in_the_ending": 1, "outer_planes_before_relaxing": "P, P at 0.8 Å, P at 1.2 Å, BaP at 1.6 Å (the cut goes through a plane of P₂, and leaves it partly filled, with P)", "on_the_relaxed_bare_face": "each element's outermost atom lies at a depth of 0.0 Å for P and 2.0 Å for Ba", "hse06_gap_eV": 2.43, "r2scan_rvv10_gap_without_spin_orbit_coupling_eV": 1.98, "spin_orbit_coupling_included": true, "bare_ionisation_energy_eV": 5.96, "bare_electron_affinity_eV": 3.53}, "film": {"formula": "Ni3B", "space_group": "Pnma", "lattice_lengths_A": [5.139, 6.54, 4.328], "face": "(001)", "cells_in_the_ending": 1, "outer_planes_before_relaxing": "Ni₃, B at 0.4 Å, NiB at 1.1 Å, Ni₂ at 1.3 Å", "on_the_relaxed_bare_face": "each element's outermost atom lies at a depth of 0.0 Å for Ni and 0.4 Å for B", "note": "The lattice lengths are the unstrained crystal's, and the bare levels the strained film's.", "bare_work_function_eV": 4.81}, "fit": "2 cells of Ni₃B(001) on 1 of Ba₃P₁₄(010), with [010] along [100], in 65.3 Å² and 147 atoms; the film is strained by +0.0% and −2.9% in the plane and +2.0% along its normal", "values": {"electron_barrier_eV": 1.2, "hole_barrier_eV": 1.23, "work_of_separation_J_per_m2": 2.8, "shortest_distance_across_A": 2.05, "interface_dipole_eV": 0.07}, "standard_errors": {}, "definitions": {"electron_barrier_eV": "The substrate's conduction edge less the Fermi level.", "hole_barrier_eV": "The Fermi level less the substrate's valence edge.", "work_of_separation_J_per_m2": "The energy to part the interface into two relaxed slabs, with the film still strained.", "shortest_distance_across_A": "The shortest distance between an atom of the substrate and one of the film.", "interface_dipole_eV": "How far joining raises the film's levels against the substrate's, from where a common vacuum level puts them."}, "search": ["the learned potential PET-MAD, with D3's dispersion, relaxed 48 placings of 3 pairs of endings, and has a work of separation of 2.96 J/m² for this one", "Ba₃P₁₄ ends, before relaxing and in one cell of its face, in P, P at 0.8 Å, P at 1.2 Å, BaP at 1.6 Å (the cut goes through a plane of P₂, and leaves it partly filled, with P)", "Ni₃B ends, before relaxing and in one cell of its face, in Ni₃, B at 0.4 Å, NiB at 1.1 Å, Ni₂ at 1.3 Å"], "other_endings": ["in the same DFT with Ni₃B ending in NiB, Ni₂ at 0.4 Å, Ni₃ at 1.3 Å, B at 1.6 Å, which ranks 0.53 J/m² behind: electron barrier 1.32 eV, hole barrier 1.12 eV, dipole +0.32 eV and work of separation 2.06 J/m², with a bare work function of 5.16 eV for Ni₃B and B–P nearest across (its joined cell's furthest atom, of P, moved 1.86 Å; less sure, for a rearranged joined cell)", "in the same DFT with Ni₃B ending in B, NiB at 0.7 Å, Ni₂ at 0.9 Å, Ni₃ at 1.8 Å, which ranks 0.79 J/m² behind: electron barrier 1.40 eV, hole barrier 1.04 eV, dipole +0.09 eV and work of separation 2.03 J/m², with a bare work function of 5.02 eV for Ni₃B and B–P nearest across (its joined cell's furthest atom, of B, moved 1.88 Å; less sure, for a rearranged joined cell, a rearranged bare slab and the start of a reaction or of mixing)"], "bonding": "shortest distance across 2.05 Å (B–P, the film's atom first); contacts within 1.17 times their covalent radii and 0.7 Å of both atoms' shortest: B–P 3.1 per nm² at 2.05–2.08 Å, Ni–P 26.0 per nm² at 2.12–2.68 Å, B–Ba 1.5 per nm² at 3.29 Å, Ni–Ba 1.5 per nm² at 3.61 Å", "structure": {"cell_A": [[6.536, 0.0, 0.0], [-0.079, 9.985, 0.0], [0.0, 0.0, 46.08]], "symbols": "P P P Ba P P P P Ba P P P P Ba P P P P P P Ba P P P P Ba P P P P Ba P P P P P P Ba P P P P Ba P P P P Ba P P P Ni Ni Ni B B Ni Ni Ni Ni Ni Ni B B Ni Ni Ni Ni Ni Ni B B Ni Ni Ni Ni Ni Ni B B Ni Ni Ni Ni Ni Ni B B Ni Ni Ni Ni Ni Ni B B Ni Ni Ni Ni Ni Ni B B Ni Ni Ni Ni Ni Ni B B Ni Ni Ni Ni Ni Ni B B Ni Ni Ni Ni Ni Ni B B Ni Ni Ni Ni Ni Ni B B Ni Ni Ni Ni Ni Ni B B Ni Ni Ni", "substrate_atoms": 51, "positions_from_the_learned_potential_A": [[4.26, 3.5, 6.8], [5.75, 2.15, 7.69], [4.53, 0.36, 8.04], [4.97, 5.82, 8.82], [2.75, 3.34, 8.29], [2.94, 1.27, 9.13], [5.94, 3.01, 9.73], [3.86, 2.96, 10.3], [6.53, 0.03, 10.54], [2.52, 6.88, 10.59], [0.5, 6.82, 11.29], [3.57, 8.58, 11.58], [3.82, 6.45, 12.38], [1.34, 3.73, 12.46], [2.1, 9.51, 12.86], [0.88, 7.73, 13.27], [5.73, 1.39, 13.4], [2.42, 6.39, 14.04], [4.19, 2.74, 14.17], [5.41, 4.51, 14.58], [4.56, 8.75, 15.01], [0.59, 1.47, 15.05], [0.32, 3.59, 15.87], [3.83, 1.83, 16.14], [5.85, 1.87, 16.86], [3.23, 4.99, 16.97], [0.61, 8.12, 17.08], [2.63, 8.15, 17.8], [6.14, 6.4, 18.07], [5.87, 8.51, 18.89], [1.9, 1.24, 18.93], [1.05, 5.47, 19.36], [2.27, 7.25, 19.77], [4.04, 3.6, 19.9], [0.73, 8.59, 20.53], [5.58, 2.25, 20.67], [4.41, 0.47, 21.15], [5.09, 6.27, 21.45], [2.65, 3.51, 21.55], [2.95, 1.43, 22.4], [5.95, 3.16, 22.62], [3.94, 3.14, 23.39], [0.23, 0.02, 23.58], [4.28, 8.01, 24.16], [2.28, 7.36, 23.57], [5.57, 1.37, 26.24], [5.41, 6.6, 25.45], [1.31, 4.42, 24.84], [2.77, 9.98, 26.01], [1.83, 7.95, 25.63], [3.94, 5.28, 26.44], [6.53, 0.46, 39.28], [4.09, 0.46, 39.27], [1.97, 9.06, 39.11], [5.27, 6.94, 38.86], [2.04, 0.89, 38.59], [5.25, 8.73, 38.11], [0.73, 7.31, 38.04], [3.24, 7.32, 38.04], [0.73, 9.83, 37.17], [3.2, 9.83, 37.16], [5.3, 1.29, 37.0], [1.98, 8.32, 36.78], [5.24, 9.47, 36.22], [2.0, 6.55, 35.9], [-0.04, 7.99, 35.79], [4.01, 7.99, 35.79], [0.02, 0.5, 34.98], [4.07, 0.5, 34.97], [1.98, 9.04, 34.89], [5.26, 6.99, 34.54], [2.04, 0.84, 34.04], [5.25, 8.78, 33.7], [0.75, 7.32, 33.59], [3.22, 7.32, 33.59], [0.73, 9.82, 32.78], [3.2, 9.82, 32.78], [5.31, 1.29, 32.67], [1.98, 8.33, 32.34], [5.23, 9.49, 31.85], [1.99, 6.55, 31.52], [-0.06, 7.99, 31.37], [4.03, 8.0, 31.38], [-0.0, 0.45, 30.57], [4.06, 0.46, 30.52], [1.96, 9.02, 30.43], [5.26, 7.01, 30.07], [2.1, 0.81, 29.59], [5.26, 8.76, 29.15], [0.72, 7.27, 29.17], [3.25, 7.36, 29.21], [0.74, 9.82, 28.28], [3.23, 9.77, 28.21], [5.29, 1.23, 28.42], [1.93, 8.32, 28.1], [5.44, 9.58, 27.31], [2.24, 6.56, 27.18], [0.05, 7.9, 26.84], [4.15, 8.27, 26.46], [6.49, 5.45, 39.28], [4.05, 5.45, 39.27], [2.01, 4.07, 39.11], [5.31, 1.95, 38.86], [2.0, 5.88, 38.59], [5.29, 3.74, 38.11], [0.77, 2.32, 38.04], [3.28, 2.33, 38.04], [0.77, 4.84, 37.17], [3.24, 4.84, 37.16], [5.26, 6.28, 37.0], [2.02, 3.33, 36.78], [5.28, 4.48, 36.22], [2.04, 1.56, 35.9], [-0.0, 3.0, 35.79], [4.05, 3.0, 35.79], [-0.02, 5.49, 34.98], [4.03, 5.49, 34.97], [2.01, 4.05, 34.89], [5.3, 2.0, 34.54], [2.0, 5.83, 34.04], [5.29, 3.78, 33.7], [0.79, 2.33, 33.59], [3.26, 2.33, 33.59], [0.77, 4.83, 32.78], [3.24, 4.83, 32.78], [5.27, 6.28, 32.67], [2.02, 3.33, 32.34], [5.27, 4.49, 31.83], [2.03, 1.53, 31.48], [-0.0, 3.0, 31.44], [4.03, 3.0, 31.41], [-0.04, 5.52, 30.61], [4.03, 5.53, 30.61], [1.99, 4.06, 30.49], [5.31, 1.98, 30.26], [2.03, 5.85, 29.66], [5.32, 3.78, 29.43], [0.84, 2.3, 29.28], [3.27, 2.35, 29.17], [0.75, 4.89, 28.35], [3.24, 4.74, 28.47], [5.21, 6.3, 28.16], [1.96, 3.36, 27.93], [5.41, 4.43, 27.6], [2.02, 1.57, 27.15], [0.07, 2.97, 27.15], [4.15, 3.04, 26.89]], "relaxed_positions_A": [[4.26, 3.5, 6.8], [5.75, 2.15, 7.69], [4.53, 0.36, 8.04], [4.97, 5.82, 8.82], [2.75, 3.34, 8.29], [2.94, 1.27, 9.13], [5.94, 3.01, 9.73], [3.86, 2.96, 10.3], [6.53, 0.03, 10.54], [2.52, 6.88, 10.59], [0.5, 6.82, 11.29], [3.57, 8.58, 11.58], [3.82, 6.45, 12.38], [1.34, 3.73, 12.46], [2.1, 9.51, 12.86], [0.88, 7.73, 13.27], [5.73, 1.39, 13.4], [2.42, 6.39, 14.04], [4.19, 2.74, 14.17], [5.41, 4.51, 14.58], [4.56, 8.75, 15.01], [0.59, 1.47, 15.05], [0.32, 3.59, 15.87], [3.83, 1.83, 16.14], [5.85, 1.87, 16.86], [3.23, 4.99, 16.97], [0.61, 8.12, 17.08], [2.63, 8.15, 17.8], [6.14, 6.4, 18.07], [5.87, 8.51, 18.89], [1.9, 1.24, 18.93], [1.05, 5.47, 19.36], [2.27, 7.25, 19.77], [4.04, 3.6, 19.9], [0.73, 8.59, 20.53], [5.58, 2.25, 20.67], [4.41, 0.47, 21.15], [5.1, 6.24, 21.45], [2.65, 3.52, 21.55], [2.96, 1.42, 22.41], [5.95, 3.16, 22.62], [3.94, 3.14, 23.39], [0.21, 0.03, 23.59], [4.28, 7.96, 24.12], [2.24, 7.38, 23.56], [5.56, 1.38, 26.25], [5.43, 6.6, 25.46], [1.32, 4.41, 24.87], [2.73, 10.0, 26.01], [1.84, 7.95, 25.64], [3.93, 5.28, 26.44], [6.52, 0.46, 39.31], [4.09, 0.46, 39.3], [1.97, 9.07, 39.14], [5.27, 6.94, 38.9], [2.03, 0.89, 38.63], [5.25, 8.74, 38.15], [0.73, 7.32, 38.08], [3.24, 7.33, 38.08], [0.73, 9.83, 37.2], [3.2, 9.83, 37.2], [5.3, 1.29, 37.04], [1.97, 8.33, 36.82], [5.24, 9.48, 36.25], [2.0, 6.55, 35.94], [-0.04, 8.0, 35.83], [4.01, 7.99, 35.82], [0.01, 0.5, 35.01], [4.07, 0.5, 35.01], [1.97, 9.04, 34.93], [5.26, 6.99, 34.58], [2.03, 0.84, 34.07], [5.25, 8.78, 33.74], [0.75, 7.33, 33.63], [3.22, 7.33, 33.63], [0.73, 9.82, 32.82], [3.2, 9.82, 32.82], [5.31, 1.29, 32.71], [1.98, 8.33, 32.38], [5.23, 9.48, 31.88], [1.99, 6.54, 31.56], [-0.06, 8.0, 31.38], [4.03, 8.0, 31.4], [0.0, 0.46, 30.61], [4.06, 0.47, 30.55], [1.97, 9.02, 30.46], [5.26, 7.0, 30.07], [2.12, 0.82, 29.59], [5.26, 8.77, 29.19], [0.7, 7.25, 29.18], [3.25, 7.34, 29.23], [0.73, 9.8, 28.35], [3.24, 9.73, 28.22], [5.29, 1.26, 28.44], [1.92, 8.31, 28.14], [5.43, 9.61, 27.31], [2.24, 6.56, 27.2], [0.05, 7.93, 26.86], [4.17, 8.33, 26.36], [6.49, 5.45, 39.31], [4.05, 5.46, 39.3], [2.01, 4.08, 39.14], [5.31, 1.95, 38.9], [2.0, 5.89, 38.63], [5.29, 3.74, 38.15], [0.77, 2.32, 38.08], [3.28, 2.33, 38.08], [0.77, 4.84, 37.2], [3.24, 4.84, 37.2], [5.26, 6.29, 37.04], [2.01, 3.34, 36.82], [5.28, 4.48, 36.25], [2.04, 1.56, 35.94], [-0.0, 3.0, 35.83], [4.05, 3.0, 35.82], [-0.03, 5.5, 35.01], [4.03, 5.49, 35.01], [2.01, 4.05, 34.93], [5.3, 2.0, 34.58], [1.99, 5.83, 34.07], [5.29, 3.79, 33.74], [0.79, 2.33, 33.63], [3.26, 2.33, 33.63], [0.77, 4.83, 32.82], [3.24, 4.83, 32.82], [5.27, 6.28, 32.71], [2.02, 3.34, 32.38], [5.28, 4.5, 31.87], [2.04, 1.53, 31.5], [-0.0, 3.0, 31.47], [4.04, 3.01, 31.44], [-0.03, 5.53, 30.65], [4.03, 5.53, 30.65], [2.0, 4.06, 30.53], [5.31, 1.99, 30.29], [2.01, 5.85, 29.7], [5.31, 3.8, 29.47], [0.83, 2.32, 29.3], [3.27, 2.37, 29.2], [0.74, 4.88, 28.41], [3.25, 4.76, 28.5], [5.19, 6.32, 28.12], [1.97, 3.37, 27.92], [5.4, 4.43, 27.63], [2.01, 1.54, 27.22], [0.07, 2.98, 27.15], [4.13, 3.04, 26.95]], "largest_force_eV_per_A": 0.023}, "notes_on_the_results": {"warnings": ["Ba₃P₁₄'s bare levels, and so the dipole, are those of its partly filled plane, and may be far from a real surface's. So may the line-up, where the crystals hardly bond.", "The joined cell has rearranged, moving an atom of P in Ba₃P₁₄ by 3.8 Å, and another search could end elsewhere.", "The crystals have begun to react or mix, and the values include that. These atoms have lost at least half of their shortest bonds to their own crystal, and are bonded to the other: 2 P of Ba₃P₁₄ (from P to B) and 1 P of Ba₃P₁₄ (from P to Ni)."]}, "run_times": ["structure search with the learned potential PET-MAD and D3 (147 atoms): 599 s on 16 vCPUs (AMD EPYC).", "r²SCAN+rVV10 potentials and edges of a bulk crystal in our DFT code (34 atoms): 13 s on 16 vCPUs (AMD EPYC).", "HSE06 band edges of a bulk crystal in our DFT code (34 atoms): 10 s on 60 vCPUs (AMD EPYC).", "r²SCAN+rVV10 relaxation of a slab in our DFT code, 7 runs (51 to 147 atoms): 43 to 650 s each on 16 vCPUs (AMD EPYC).", "r²SCAN+rVV10 single point of a slab in our DFT code, 7 runs (51 to 147 atoms): 40 to 552 s each on 16 vCPUs (AMD EPYC, Intel Xeon)."]}